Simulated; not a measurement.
{"formula": "Ac3I2O10", "space_group": "I4/mmm", "property": "Bader charges", "method": {"name": "r²SCAN, with Bader's analysis of the density", "program": "our DFT code", "known_error": "In our tests on over 100 crystals, our DFT code's and VASP's mean charges of an element differed by 0.01 e in the median, and by about 0.3 e at most, in perchlorates, where our DFT code's match a calculation with all the electrons."}, "notes": ["Sites are numbered by element in the order of the structure's list, and are given only where an element's atoms differ by 0.05 e or more.", "A Bader charge is not an oxidation state: in a salt it's usually smaller, and in an alloy it also counts how the atoms share the space.", "Our own script averages the atoms' charges, and gives any maximum of the density on a bond between two like atoms of a non-metal or metalloid to those atoms.", "Electrons between the atoms, as in an electride, count as an atom's unless the density has a maximum there.", "The values leave out spin–orbit coupling.", "The remaining notes are on the crystal's structure and ground state.", "Without a U, r²SCAN can turn an insulating oxide or halide with moments into a metal.", "r²SCAN can give a metal moments that are too large, or that the real one lacks, and can choose the wrong order."], "caution": "The crystal's structure or ground state is in some doubt; see the notes after the results.", "values": {"mean_charges_e": {"Ac": 2.37, "I": 2.78, "O": -1.27}, "charges_of_unlike_sites_e": {"Ac1": 2.43, "Ac2": 2.34}, "mean_basin_volumes_Å3": {"Ac": 20.9, "I": 12.6, "O": 14.1}}, "structure": {"cell": {"a": 5.729, "c": 13.961}, "sites": [["Ac", "2a", 0, 0, 0], ["Ac", "4d", 0, 0.5, 0.25], ["I", "4e", 0, 0, 0.3923], ["O", "4e", 0, 0, 0.2584], ["O", "16m", 0.2409, 0.2409, 0.3817]], "relaxed_in": "r²SCAN", "starting_structure": "a guess, made by putting other elements into another crystal's structure, and relaxing or resizing it with learned potentials"}, "ground_state": {"method": "r²SCAN", "program": "our DFT code", "energy_above_hull_meV_per_atom": 0, "magnetic_order": "ferromagnetic", "kind_of_order_is_decided_in_this_method": false}, "notes_on_the_results": {"notes": ["The remaining notes are on the crystal's structure and ground state.", "The crystal's relaxation began in space group C2/m with 15 atoms in the primitive cell, and ended within 0.03 Å of the higher symmetry of space group I4/mmm.", "The magnetic order is undecided, since no order with opposed spins was tried."]}, "run_times": {"this_property": ["Our DFT code, r²SCAN single point with Bader charges (15 atoms, 384 k-points, spin-polarised): 2.2 min on 16 vCPUs (Intel Xeon)."]}}